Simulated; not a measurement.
{"formula": "Ba2GdRuO6", "space_group": "Fm-3m", "property": "magnetic ground state among collinear orders", "method": {"name": "r²SCAN", "program": "dft", "known_error": "On compounds whose moments are Gd's in our tests, it told rightly whether a magnet has a net moment or is an antiferromagnet in 74 of 88, and gave a net moment to 14 of the 68 antiferromagnets. Its competing phases and elements may have used any of our builds. Put on one zero, their energies agreed within 0.13 meV per atom in nine of ten, but about one magnetic run in fifty ended in another state."}, "notes": ["The moments are spins alone, and a site's is that within a sphere whose radius is about 0.4 of its atom's shortest bond. That holds only a third to three quarters of a 4d or 5d ion's spin."], "caution": "Some of these results are doubtful; see the notes after them.", "values": {"magnetic_order": "antiferromagnetic", "kind_of_order_is_decided_in_this_method": true, "net_moment_μB_per_formula_unit": 0.0, "site_moments_μB": {"Gd": [6.82, -6.82], "Ru": [1.57, -1.57], "O": [0.1, -0.1]}, "list_of_orders": [{"order": "the ground state's order (spins opposed in 2/3 of the Ru–Ru pairs at 5.95 Å, 2/3 of the Gd–Gd pairs at 5.95 Å and 2/3 of the Gd–Ru pairs at 4.21 Å)", "energy_meV_per_magnetic_atom": -45}, {"order": "spins opposed in half of the Ru–Ru pairs at 5.95 Å, half of the Gd–Gd pairs at 5.95 Å and half of the Gd–Ru pairs at 4.21 Å", "energy_meV_per_magnetic_atom": -35}, {"order": "spins opposed in 2/3 of the Ru–Ru pairs at 5.95 Å, 2/3 of the Gd–Gd pairs at 5.95 Å and 1/3 of the Gd–Ru pairs at 4.21 Å", "energy_meV_per_magnetic_atom": -34}, {"order": "Gd opposed to Ru (spins opposed in none of the Ru–Ru pairs at 5.95 Å, none of the Gd–Gd pairs at 5.95 Å and all of the Gd–Ru pairs at 4.21 Å)", "energy_meV_per_magnetic_atom": -33}, {"order": "parallel spins", "energy_meV_per_magnetic_atom": 0}]}, "structure": {"cell": {"a": 8.412}, "sites": [["Ba", "8c", 0.25, 0.25, 0.25], ["Gd", "4a", 0, 0, 0], ["Ru", "4b", 0.5, 0.5, 0.5], ["O", "24e", 0.2676, 0, 0]], "relaxed_in": "r²SCAN", "starting_structure": "a guess, made by putting other elements into another crystal's structure, and relaxing or resizing it with learned potentials"}, "ground_state": {"method": "r²SCAN", "program": "dft", "energy_above_hull_meV_per_atom": 0}, "notes_on_the_results": {"notes": ["By their coarse meshes of k-points, the list's energies can be several meV off.", "Ru spins are opposed in 2/3 of the Ru–Ru pairs at 5.95 Å and in none at 8.41 Å. Gd spins are opposed in 2/3 of the Gd–Gd pairs at 5.95 Å and in none at 8.41 Å. The spins form alternating (110) layers, 3.0 Å apart.", "This is the lowest state found from six collinear starts. The list's distances and energies, per Gd or Ru atom, are from rougher runs with fewer k-points, on the structure relaxed from parallel spins. With the full k-points, and relaxed only where that promised a gain, this state lies 44 meV per Gd or Ru atom below parallel spins. Relaxing this order promised next to no gain, so its structure is the one to which the parallel start relaxed. The list leaves out further states, from −8.1 up.", "Without a U, the gap in r²SCAN of a compound with moments on an open d shell can be several times too narrow.", "The ground state leaves out spin–orbit coupling, which is strong on Ru, and can change or remove the moments, and with them the order and any gap."]}}